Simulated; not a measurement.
{"step": "CHCHO* → HCO* + CH*", "face": "Rh(111)", "method": "r²SCAN+rVV10 single points in two plane-wave PAW programs, our DFT code and VASP 6.6.1 (at 600 eV, mostly on its GW or hard potentials, with real-space projectors and from a rough start in RPBE), on a saddle and the minima on its two sides, as rev-vdW-DF2 made them from a learned potential's path. They share the slab of 64 atoms, the k-mesh and the smearing. Both values are without spin, so that they can be compared. rev-vdW-DF2 found no moment at the saddle, though r²SCAN may have a lower, magnetic state. The minima needn't be the lowest states of the reactants and products, and a star marks what is adsorbed. This tests the programs, and says nothing of the functional's own error.", "bonded": {"before": "C to 2 Rh; O to 1 Rh", "top": "C to 3 Rh; C to 1 Rh; O to 1 Rh", "after": "C to 3 Rh; C to 2 Rh; O to 1 Rh"}, "top_above_the_minimum_before_it_eV": {"our DFT code": 0.538, "VASP": 0.539, "difference": "0.001 eV, 0.2% of their mean size"}, "top_above_the_minimum_after_it_eV": {"our DFT code": 0.875, "VASP": 0.876, "difference": "0.001 eV, 0.1% of their mean size"}, "run_times": ["r²SCAN+rVV10 single point on a slab in our DFT code, with a search for lower electronic states, 3 runs (69 atoms): 119 to 135 s each on 16 vCPUs (AMD EPYC)."]}